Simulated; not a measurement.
{"property": "how strain changes a point defect's energies", "host": "monoclinic ZrO2", "formula": "ZrO2", "defect": "Cl on a site of O paired with Nb on a site of Zr", "symbol": "Cl_O–Nb_Zr", "method": "Plane-wave PAW DFT, in a supercell of 144 sites with one k-point away from Γ, Gaussian smearing of 0.01 eV and no symmetry, at 0 K and without vibrations, dispersion or spin–orbit coupling. Each charge starts from its own lowest site, structure and spin, which a search of many sites, rebonded shapes and random moves had found in r²SCAN and HSE06, without strain and with an older build. HSE06 relaxed the atoms to 0.005 eV/Å without strain, and to 0.01 at each strain of the series. DD-r²SCAN and r²SCAN each moved the atoms again, without strain. Each method has its own lattice and elastic constants, and its cutoff's middle is 510 eV in HSE06, 570 eV in DD-r²SCAN and 570 eV in r²SCAN. DD-r²SCAN is a dielectric-dependent global hybrid on r²SCAN, whose 20.6% of exact exchange is the inverse of r²SCAN's optical permittivity. Each relaxed cell was searched for lower electronic states, with an open shell's net spin held. A strained one starts from the unstrained structure and magnetic order, so another form may come lower under strain. Dipoles come from the stress less the perfect supercell's, averaged over the defect's own symmetry. Charged formation energies have Kumagai and Oba's correction, with r²SCAN's static permittivity and its slope in the strain. Their dipoles take the band edge's own slope, in place of the program's estimated offset.", "known_error": "Against measurements, and as a share of their mean size, HSE06 missed the volumes of 12 dopants in Si, Ge, GaAs and diamond by 20% on average, the pressure shifts of 16 levels in Si, Ge, GaAs and InP by 19%, and the traceless dipoles of 6 defects in Si and diamond by 26%, with every clear sign right. Most of those levels' shifts are largely the band's own. No other host was checked, and so no oxide or nitride.", "definitions": "Strain and stress are positive in tension. The conventional cell's a lies along x and its b in the plane of x and y, and tensors are listed as xx, yy, zz, yz, xz and xy. The elastic dipole is minus the formation energy's slope in the strain, with the atoms' chemical potentials fixed. The relaxation volume is that energy's slope in the pressure, where 1 Å³ is 6.24 meV/GPa. It's the crystal's change of volume at a fixed number of sites. An atom's listed neighbours are only its nearest, and may leave out bonds that are over about a tenth longer. A charged defect's values depend on where its electrons go, and have the Fermi level tied to the valence band's top unless they name the conduction band. Where a strain splits either edge, dipoles and slopes take its mean, while the series takes the highest valence state and the lowest conduction one. Under biaxial strain the crystal is a film on the named plane with a free face, and under uniaxial stress a bar along the named direction with free sides, both by linear elasticity. The values hold only for the printed form and its copies under the host's symmetry. Any form on an unlike site or along an unlike bond wasn't strained, though it can lie close in energy and have slopes of the other sign.", "notes": ["By the search it can also take the charge -2, +2 and +4, at which it wasn't strained.", "All the methods share a supercell and k-point that needn't have the host's symmetry. Where an unpaired electron has nearly equal orbitals to choose from, that can pick one or turn the dipole."], "host_crystal": {"space_group": "P2_1/c", "a_b_c_Å": {"HSE06": [5.15, 5.197, 5.323], "DD-r²SCAN": [5.135, 5.199, 5.305], "r²SCAN": [5.153, 5.225, 5.33]}, "β_in_HSE06_degrees": 99.6, "volume_per_atom_Å3": {"HSE06": 11.71, "DD-r²SCAN": 11.65, "r²SCAN": 11.8}, "bulk_modulus_GPa": {"HSE06": 203, "DD-r²SCAN": 185, "r²SCAN": 176}, "elastic_constants_in_HSE06_GPa": {"C11": 344, "C12": 177, "C13": 107, "C15": 45, "C22": 393, "C23": 170, "C25": -6, "C33": 293, "C35": 1, "C44": 87, "C46": -10, "C55": 92, "C66": 130}, "band_gap_eV": {"HSE06": 5.3, "DD-r²SCAN": 6.02, "r²SCAN": 4.15}, "gap_under_pressure_meV_per_GPa": {"HSE06": -3.6, "DD-r²SCAN": 1.9, "r²SCAN": 0.8}, "dipole_to_add_per_unit_charge_for_the_conduction_band_in_HSE06_eV": [0.1, 3.7, -3.5, 0.0, -2.1, 0.0]}, "states": [{"charge": 1, "net_spin_μB": 1, "structure_in_HSE06": {"point_group_within_0.04_Å": "1", "in_words": "One Nb has 6 O at 2.03 to 2.19 Å and 1 Cl at 2.37 Å, and lies 0.33 Å from a site of Zr, which in the perfect crystal has 7 neighbours at a mean 2.15 Å. One Cl has 1 Nb at 2.37 Å, 1 Zr at 2.44 Å, 1 Zr at 2.61 Å and 5 O at 2.62 to 2.82 Å, and lies 0.69 Å from a site of O, which in the perfect crystal has 3 neighbours at a mean 2.08 Å. The host's other largest moves are O by 0.34 Å, Zr by 0.33 Å and O by 0.30 Å. The largest moments, in μB, are 0.73 on Nb.", "nearest_atoms_Å": ["Nb -1.10 -0.44 0.14", "Cl 1.08 0.47 -0.12", "O -2.54 -1.45 1.16", "O -0.14 -0.90 1.92", "O -2.03 -1.34 -1.50", "O 0.19 -1.97 -0.51", "O -1.51 1.10 -1.26", "O -1.93 1.21 1.33", "Zr 2.27 2.57 -0.41", "Zr 1.69 0.10 2.40", "O 3.14 1.32 1.34", "O 1.49 1.87 -2.38", "O 2.76 -1.42 1.15"]}, "Bader_charges_and_volumes_in_HSE06": "Nb +2.51 e and 10.1 Å³; Cl -0.67 e and 18.4 Å³; the perfect host's O -1.36 e and 12.7 Å³; the perfect host's Zr +2.73 e and 9.8 Å³", "elastic_dipole_eV": {"HSE06": [3.8, 13.6, -0.7, -3.1, 1.5, 7.9], "DD-r²SCAN": [2.4, 13.3, -3.6, -2.9, 2.0, 7.9], "r²SCAN": [2.6, 12.6, -2.8, -2.8, 1.7, 7.5]}, "relaxation_volume_Å3": {"HSE06": 2.1, "DD-r²SCAN": -1.3, "r²SCAN": -0.6}, "relaxation_volume_with_the_Fermi_level_at_the_conduction_band_Å3": {"HSE06": 1.5, "DD-r²SCAN": -1.0, "r²SCAN": -0.5}, "slopes_of_the_formation_energy": {"meV_per_%_of_biaxial_strain": {"(0 0 1)": {"HSE06": -174, "DD-r²SCAN": -186, "r²SCAN": -175}}, "meV_per_%_of_strain_under_uniaxial_stress": {"[1 0 0]": {"HSE06": 23, "DD-r²SCAN": 45, "r²SCAN": 36}}}}, {"charge": 0, "net_spin_μB": 2, "structure_in_HSE06": {"point_group_within_0.04_Å": "1", "in_words": "One Nb has 6 O at 2.11 to 2.23 Å and 1 Cl at 2.36 Å, and lies 0.31 Å from a site of Zr, which in the perfect crystal has 7 neighbours at a mean 2.15 Å. One Cl has 1 Nb at 2.36 Å, 1 Zr at 2.43 Å, 1 Zr at 2.62 Å and 5 O at 2.63 to 2.82 Å, and lies 0.72 Å from a site of O, which in the perfect crystal has 3 neighbours at a mean 2.08 Å. The host's other largest moves are O by 0.35 Å, O by 0.32 Å and Zr by 0.31 Å. The largest moments, in μB, are 1.41 on Nb.", "nearest_atoms_Å": ["Nb 1.10 -0.42 -0.15", "Cl -1.08 0.45 0.13", "O 2.59 -1.48 -1.21", "O 0.14 -0.92 -2.00", "O -0.20 -2.00 0.52", "O 2.07 -1.38 1.54", "O 1.96 1.26 -1.34", "O 1.52 1.20 1.31", "Zr -2.25 2.57 0.40", "Zr -1.66 0.09 -2.40", "O -3.13 1.32 -1.34", "O -1.48 1.88 2.39", "O -2.75 -1.42 -1.15"]}, "Bader_charges_and_volumes_in_HSE06": "Nb +2.10 e and 11.6 Å³; Cl -0.70 e and 18.5 Å³", "elastic_dipole_eV": {"HSE06": [7.6, 14.4, -1.1, 3.3, 0.6, -6.9], "DD-r²SCAN": [7.2, 14.3, -2.2, 3.2, 1.0, -6.9], "r²SCAN": [7.0, 13.0, -1.6, 3.0, 0.7, -6.7]}, "relaxation_volume_Å3": {"HSE06": 3.4, "DD-r²SCAN": 1.5, "r²SCAN": 1.9}, "slopes_of_the_formation_energy": {"meV_per_%_of_biaxial_strain": {"(0 0 1)": {"HSE06": -227, "DD-r²SCAN": -234, "r²SCAN": -214}}, "meV_per_%_of_strain_under_uniaxial_stress": {"[1 0 0]": {"HSE06": -17, "DD-r²SCAN": -4, "r²SCAN": -11}}}}, {"charge": -1, "net_spin_μB": 1, "structure_in_HSE06": {"point_group_within_0.04_Å": "1", "in_words": "One Nb has 6 O at 2.11 to 2.32 Å, 1 Cl at 2.39 Å and 1 Zr at 3.00 Å, and lies 0.42 Å from a site of Zr, which in the perfect crystal has 7 neighbours at a mean 2.15 Å. One Cl has 1 Nb at 2.39 Å, 1 Zr at 2.44 Å, 1 Zr at 2.60 Å and 5 O at 2.62 to 2.86 Å, and lies 0.67 Å from a site of O, which in the perfect crystal has 3 neighbours at a mean 2.08 Å. The host's other largest moves are O by 0.43 Å and O by 0.33 Å. The largest moments, in μB, are 0.82 on Nb.", "nearest_atoms_Å": ["Nb 1.09 -0.47 -0.17", "Cl -1.07 0.50 0.14", "O 0.08 -0.91 -1.97", "O 2.67 -1.47 -1.28", "O -0.32 -1.97 0.59", "O 2.00 -1.35 1.64", "O 1.86 1.32 -1.29", "O 1.47 1.24 1.36", "Zr -2.31 2.58 0.44", "Zr -1.71 0.12 -2.35", "O -3.19 1.35 -1.30", "O -1.55 1.91 2.42", "O -2.82 -1.38 -1.11", "Zr 2.93 -2.80 0.33"]}, "Bader_charges_and_volumes_in_HSE06": "Nb +1.84 e and 12.7 Å³; Cl -0.70 e and 18.7 Å³", "elastic_dipole_eV": {"HSE06": [10.5, 13.8, 0.5, 3.3, -1.7, -3.8], "DD-r²SCAN": [11.1, 13.7, 1.6, 3.2, -1.7, -3.6], "r²SCAN": [10.6, 12.7, 1.1, 3.0, -1.6, -4.1]}, "relaxation_volume_Å3": {"HSE06": 5.2, "DD-r²SCAN": 5.4, "r²SCAN": 5.3}, "relaxation_volume_with_the_Fermi_level_at_the_conduction_band_Å3": {"HSE06": 5.7, "DD-r²SCAN": 5.1, "r²SCAN": 5.2}, "slopes_of_the_formation_energy": {"meV_per_%_of_biaxial_strain": {"(0 0 1)": {"HSE06": -244, "DD-r²SCAN": -237, "r²SCAN": -227}}, "meV_per_%_of_strain_under_uniaxial_stress": {"[1 0 0]": {"HSE06": -57, "DD-r²SCAN": -60, "r²SCAN": -60}}}}], "levels": [{"transition": "(+1/0)", "above_the_valence_band_eV": {"HSE06": 3.97, "DD-r²SCAN": 4.28, "r²SCAN": 3.22}, "growth_of_its_distance_from_the_valence_band_meV_per_GPa": {"HSE06": 8, "DD-r²SCAN": 17, "r²SCAN": 16}, "growth_of_its_distance_from_the_conduction_band_meV_per_GPa": {"HSE06": -11, "DD-r²SCAN": -15, "r²SCAN": -15}}, {"transition": "(0/-1)", "notes": ["In r²SCAN it lies outside the gap."], "above_the_valence_band_eV": {"HSE06": 5.02, "DD-r²SCAN": 5.59, "r²SCAN": 4.16}, "growth_of_its_distance_from_the_valence_band_meV_per_GPa": {"HSE06": 11, "DD-r²SCAN": 25, "r²SCAN": 21}, "growth_of_its_distance_from_the_conduction_band_meV_per_GPa": {"HSE06": -15, "DD-r²SCAN": -23, "r²SCAN": -20}}], "agreement_of_the_methods": "Each of the defect's volumes and slopes has 3 methods. Of the 15 that aren't close to zero, they differ on the sign of 2 (the volume of the charge +1 and the volume of the charge +1 at the conduction band), and their range is a median 36% of the largest size. They agree on the order of the charges' volumes.", "series_in_HSE06": {"hydrostatic_pressure": {"volume_change_%": [-1.5, 0.0, 1.5], "pressure_GPa": [2.91, 0.0, -3.05], "band_gap_eV": [5.294, 5.296, 5.311], "charge_+1": {"change_in_formation_energy_meV": [16, 0, -69], "the_same_at_the_conduction_band_meV": [14, 0, -54], "mean_distance_from_Nb_to_its_6_nearest_O_Å": [2.095, 2.102, 2.111], "mean_distance_from_Cl_to_its_1_nearest_Nb_Å": [2.367, 2.369, 2.368]}, "charge_0": {"change_in_formation_energy_meV": [52, 0, -80], "mean_distance_from_Nb_to_its_6_nearest_O_Å": [2.163, 2.173, 2.183], "mean_distance_from_Cl_to_its_1_nearest_Nb_Å": [2.355, 2.361, 2.365]}, "charge_-1": {"change_in_formation_energy_meV": [96, 0, -106], "mean_distance_from_Nb_to_its_6_nearest_O_Å": [2.2, 2.21, 2.22], "mean_distance_from_Cl_to_its_1_nearest_Nb_Å": [2.383, 2.388, 2.395]}, "(+1/0)_above_the_valence_band_eV": [4.004, 3.968, 3.957], "(0/-1)_above_the_valence_band_eV": [5.069, 5.025, 4.999]}, "biaxial_strain_on_(0 0 1)": {"strain_%": [-2.0, -1.0, 0.0, 1.0, 2.0], "stress_GPa": [-8.19, -4.09, 0.0, 3.97, 7.74], "volume_change_per_unit_strain": 1.05, "band_gap_eV": [5.553, 5.396, 5.296, 5.226, 5.17], "rise_of_the_valence_top_beyond_its_mean_slope_meV": [-42, -12, 0, -10, -36], "charge_+1": {"change_in_formation_energy_meV": [353, 171, 0, -178, -368], "the_same_at_the_conduction_band_meV": [609, 271, 0, -248, -494], "mean_distance_from_Nb_to_its_6_nearest_O_Å": [2.093, 2.098, 2.102, 2.107, 2.112], "mean_distance_from_Cl_to_its_1_nearest_Nb_Å": [2.324, 2.348, 2.369, 2.388, 2.408]}, "charge_0": {"change_in_formation_energy_meV": [502, 236, 0, -221, -435], "mean_distance_from_Nb_to_its_6_nearest_O_Å": [2.157, 2.165, 2.173, 2.181, 2.188], "mean_distance_from_Cl_to_its_1_nearest_Nb_Å": [2.336, 2.348, 2.361, 2.373, 2.387]}, "charge_-1": {"change_in_formation_energy_meV": [556, 259, 0, -236, -459], "mean_distance_from_Nb_to_its_6_nearest_O_Å": [2.192, 2.201, 2.21, 2.219, 2.227], "mean_distance_from_Cl_to_its_1_nearest_Nb_Å": [2.367, 2.378, 2.388, 2.399, 2.411]}, "(+1/0)_above_the_valence_band_eV": [4.118, 4.033, 3.968, 3.925, 3.902], "(0/-1)_above_the_valence_band_eV": [5.078, 5.048, 5.025, 5.01, 5.0]}, "uniaxial_stress_along_[1 0 0]": {"strain_%": [-1.0, 0.0, 1.0], "stress_GPa": [-2.3, 0.0, 2.43], "volume_change_per_unit_strain": 0.47, "band_gap_eV": [5.296, 5.296, 5.285], "charge_+1": {"change_in_formation_energy_meV": [-27, 0, 15], "the_same_at_the_conduction_band_meV": [-27, 0, 4], "mean_distance_from_Nb_to_its_6_nearest_O_Å": [2.102, 2.102, 2.103], "mean_distance_from_Cl_to_its_1_nearest_Nb_Å": [2.363, 2.369, 2.375]}, "charge_0": {"change_in_formation_energy_meV": [14, 0, -21], "mean_distance_from_Nb_to_its_6_nearest_O_Å": [2.172, 2.173, 2.174], "mean_distance_from_Cl_to_its_1_nearest_Nb_Å": [2.355, 2.361, 2.366]}, "charge_-1": {"change_in_formation_energy_meV": [54, 0, -61], "mean_distance_from_Nb_to_its_6_nearest_O_Å": [2.21, 2.21, 2.21], "mean_distance_from_Cl_to_its_1_nearest_Nb_Å": [2.382, 2.388, 2.395]}, "(+1/0)_above_the_valence_band_eV": [4.009, 3.968, 3.932], "(0/-1)_above_the_valence_band_eV": [5.065, 5.025, 4.985]}}, "run_times": ["HSE06 relaxation and search for lower states of the perfect supercell, in the DFT code (144 atoms): 37 s on one H200.", "HSE06 relaxation and search for lower states, in the DFT code, 3 runs (144 atoms): 39 to 46 s each on one H100.", "HSE06 relaxations and searches for lower states under strain of the perfect supercell, in the DFT code, 2 runs (144 atoms): 54 to 107 s each on one H100.", "HSE06 relaxations and searches for lower states under strain of the perfect supercell, in the DFT code (144 atoms): 51 s on one H200.", "HSE06 relaxations and searches for lower states under strain, in the DFT code, 3 runs (144 atoms): 228 to 340 s each on one H100.", "DD-r²SCAN relaxation and search for lower states of the perfect supercell, in the DFT code (144 atoms): 49 s on one H200.", "DD-r²SCAN relaxation and search for lower states, in the DFT code, 3 runs (144 atoms): 53 to 71 s each on one H100.", "r²SCAN relaxation and search for lower states of the perfect supercell, in the DFT code (144 atoms): 147 s on 8 vCPUs (AMD EPYC).", "r²SCAN relaxation and search for lower states, in the DFT code, 3 runs (144 atoms): 455 to 540 s each on 8 vCPUs (AMD EPYC 9755)."]}